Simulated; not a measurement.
{"material": "I-42m Cu₂CdSnTe₄(101) on P31c Si₃N₄(10-10)", "family": "junctions of semiconductors and insulators", "design": {"substrate": "Si3N4 P31c", "film": "Cu2CdSnTe4", "fit": 1}, "method": "One abrupt interface between two stoichiometric slabs in vacuum, at 0 K, with the film strained to the substrate. Indices are on the axes of each space group's standard setting. Each crystal was relaxed beforehand in r²SCAN+rVV10 in VASP. The learned potential PET-MAD ranked its faces and endings, and with D3 chose the arrangement, and but for magnetic metals and some other magnets set the film's thinning and inner displacements and each slab's far face, which DFT holds as they are. r²SCAN+rVV10 in our DFT code (PAW, 480 eV, dipole correction) relaxed up to 6 Å on each side of the interface, and the same atoms of each slab alone, for up to three pairs of endings. The values are those of the pair with the highest work of separation less the cost of its two cuts, which is the potential's less what the bare slabs gain in DFT. Band edges are those of the unstrained bulk crystals in HSE06, plus any spin–orbit shift from r²SCAN in VASP, lined up by the atoms' potentials in each slab's middle, and followed to the interface along any field there.", "check_against_measurements": {"summary": "The valence offsets were compared with published measurements on 103 pairs, whatever face was measured, and the conduction offsets on 40, many of them derived from measured gaps. They were 0.91 and 0.93 eV off (root mean square). Half of the valence offsets were within 0.38 eV, but 19 missed by over 1 eV, and the worst by 3.9 eV. Sorted afterwards, those with a face that is said to be made neutral by a partly filled plane, or with a warning of a field, did no better than predicting no change, and those with a gap of over 6 eV were about 1.2 eV off. The work and the dipole are unchecked. About a fifth of the library was added after this comparison: most of its magnets, ordered alloys and semimetals, every crystal of over 24 atoms, and those with Pr, Nd or a noble gas.", "properties": {"valence offset": {"bar": "missed, with a mean error in a change of 0.92 eV, against a bar of 0.35 and 1.76 for predicting no change", "least_change_taken_as_resolved": "0.95 eV"}, "conduction offset": {"bar": "missed, with a mean error in a change of 0.70 eV, against a bar of 0.35 and 1.42 for predicting no change", "least_change_taken_as_resolved": "0.95 eV"}}}, "known_limit": "Our DFT code often warns that a k-mesh, which is shifted off Γ, lacks the crystal's symmetry. For 107 bulk crystals with that warning, the HSE06 gaps were within 0.1 eV of VASP's. Its effect on the slabs is untested.", "warnings": ["Spin–orbit coupling may close or invert Cu₂CdSnTe₄'s gap, which these edges don't allow for, so they may be out by a few tenths of an eV.", "Only those faces of Si₃N₄ that have small cells were tried, so it may have one of lower energy.", "Nothing tests how far the two crystals would react in time, or whether this interface could be grown. Other faces, endings or oxygen contents can give very different values."], "caution": "Some of these results are doubtful; see the notes after them.", "substrate": {"formula": "Si3N4", "space_group": "P31c", "lattice_lengths_A": [7.744, 7.744, 5.614], "face": "(10-10)", "cells_in_the_ending": 1, "outer_planes_before_relaxing": "Si, SiN at 0.7 Å, N₄ at 1.2 Å, Si at 1.7 Å (the cut goes through a plane of Si₂, and leaves it partly filled, with Si)", "on_the_relaxed_bare_face": "each element's outermost atom lies at a depth of 0.0 Å for Si and 0.1 Å for N", "hse06_gap_eV": 6.14, "r2scan_rvv10_gap_without_spin_orbit_coupling_eV": 5.31, "spin_orbit_coupling_included": false, "bare_ionisation_energy_eV": 6.66, "bare_electron_affinity_eV": 0.52}, "film": {"formula": "Cu2CdSnTe4", "space_group": "I-42m", "lattice_lengths_A": [6.214, 6.214, 12.35], "face": "(101)", "cells_in_the_ending": 1, "outer_planes_before_relaxing": "Te, Sn at 0.6 Å, Te at 1.2 Å, Cu at 2.0 Å", "on_the_relaxed_bare_face": "each element's outermost atom lies at a depth of 0.0 Å for Te, 1.1 Å for Sn, 1.9 Å for Cu and 3.3 Å for Cd", "note": "The lattice lengths are the unstrained crystal's, and the bare levels the strained film's.", "hse06_gap_eV": 0.51, "r2scan_rvv10_gap_without_spin_orbit_coupling_eV": 0.17, "spin_orbit_coupling_included": true, "bare_ionisation_energy_eV": 5.15, "bare_electron_affinity_eV": 4.64}, "fit": "3 cells of Cu₂CdSnTe₄(101) on 3 of Si₃N₄(10-10), with [11-1] along [1-210], in 130.4 Å² and 348 atoms; the film is strained by +2.2% and −1.0% in the plane and −0.4% along its normal", "values": {"valence_offset_eV": 2.49, "conduction_offset_eV": -3.14, "work_of_separation_J_per_m2": 1.33, "shortest_distance_across_A": 2.11, "interface_dipole_eV": 0.98, "alignment": "straddling (type I), with the lower conduction edge in Cu₂CdSnTe₄ and the higher valence edge in Cu₂CdSnTe₄"}, "standard_errors": {}, "definitions": {"valence_offset_eV": "The film's valence edge less the substrate's.", "conduction_offset_eV": "The film's conduction edge less the substrate's.", "work_of_separation_J_per_m2": "The energy to part the interface into two relaxed slabs, with the film still strained.", "shortest_distance_across_A": "The shortest distance between an atom of the substrate and one of the film.", "interface_dipole_eV": "How far joining raises the film's levels against the substrate's, from where a common vacuum level puts them."}, "search": ["the learned potential PET-MAD, with D3's dispersion, relaxed 128 placings of 4 pairs of endings, and has a work of separation of 1.42 J/m² for this one", "Si₃N₄ ends, before relaxing and in one cell of its face, in Si, SiN at 0.7 Å, N₄ at 1.2 Å, Si at 1.7 Å (the cut goes through a plane of Si₂, and leaves it partly filled, with Si)", "Cu₂CdSnTe₄ ends, before relaxing and in one cell of its face, in Te, Sn at 0.6 Å, Te at 1.2 Å, Cu at 2.0 Å"], "other_endings": ["in the same DFT with Cu₂CdSnTe₄ ending in Cu, Te at 0.8 Å, Cd at 1.4 Å, Te at 2.0 Å, which ranks 0.29 J/m² behind: valence offset +1.32 eV, conduction offset −4.31 eV, dipole −0.14 eV and work of separation 1.04 J/m², with a bare ionisation energy of 5.20 eV for Cu₂CdSnTe₄ and Cu–N nearest across (its joined cell's furthest atom, of Cd, moved 2.03 Å; less sure, for next to no gap in the joined cell, states deep in a bare slab's gap, a rearranged joined cell, a rearranged bare slab and the start of a reaction or of mixing)", "in the same DFT with Si₃N₄ ending in N₂, Si₂N at 0.5 Å, Si at 1.1 Å, Si at 1.7 Å (the cut goes through a plane of N₄, and leaves it partly filled, with N₂) and Cu₂CdSnTe₄ ending in Cu, Te at 0.8 Å, Cd at 1.4 Å, Te at 2.0 Å, which ranks 0.54 J/m² behind: valence offset +2.06 eV, conduction offset −3.57 eV, dipole −1.18 eV and work of separation 1.02 J/m², with a bare ionisation energy of 8.44 eV for Si₃N₄, a bare ionisation energy of 5.20 eV for Cu₂CdSnTe₄ and Cu–N nearest across (its joined cell's furthest atom, of Cu, moved 1.93 Å; less sure, for next to no gap in the joined cell, a rearranged joined cell, a rearranged bare slab and the start of a reaction or of mixing)"], "bonding": "shortest distance across 2.11 Å (Sn–N, the film's atom first); contacts within 1.17 times their covalent radii and 0.7 Å of both atoms' shortest: Sn–N 3.1 per nm² at 2.11–2.20 Å, Te–N 1.5 per nm² at 2.12–2.13 Å, Te–Si 3.1 per nm² at 2.47–2.58 Å, Sn–Si 0.8 per nm² at 2.58 Å", "structure": {"cell_A": [[0.0, 7.744, 0.0], [-16.841, 0.0, 0.0], [0.0, 0.0, 56.0]], "symbols": "Si Si N N N N N Si Si Si Si N N N N N N Si Si Si Si N N N N N Si Si Si Si N N N N N Si Si Si Si N N N N N N Si Si Si Si N N N N N Si Si Si Si N N N N N Si Si Si Si N N N N N N Si Si Si Si N N N N N Si Si Si Si N N N N N Si Si Si Si N N N N N N Si Si Si Si N N N N N Si Si Si Si N N N N N Si Si Si Si N N N N N N Si Si Si Si N N N N N Si Si Si Si N N N N N Si Si Si Si N N N N N N Si Si Si Si N N N N N Si Si Si Si N N N N N Si Si Si Si N N N N N N Si Si Si Si N N N N N Si Si Si Si N N N N N Si Si Si Si N N N N N N Si Si Si Si N N N N N Si Si Si Si N N N N N Si Si Si Si N N N N N N Si Si Si Si N N N N N Si Si Cu Te Cd Te Cu Te Sn Te Cu Te Cd Te Cu Te Sn Te Cu Te Cd Te Cu Te Sn Te Cu Te Cd Te Cu Te Sn Te Cu Te Cd Te Cu Te Sn Te Cu Te Cd Te Cu Te Sn Te Cu Te Cd Te Cu Te Sn Te Cu Te Cd Te Cu Te Sn Te Cu Te Cd Te Cu Te Sn Te Cu Te Cd Te Cu Te Sn Te Cu Te Cd Te Cu Te Sn Te Cu Te Cd Te Cu Te Sn Te", "substrate_atoms": 252, "positions_from_the_learned_potential_A": [[-5.66, 0.75, 7.24], [-8.59, 2.34, 7.86], [-9.63, 1.05, 7.38], [-6.95, 1.63, 7.71], [-9.04, 3.83, 7.51], [-11.15, 6.88, 7.73], [-8.28, 6.31, 8.09], [-9.55, 7.31, 8.34], [-6.77, 6.42, 8.85], [-6.82, 1.58, 9.53], [-8.57, 4.72, 8.83], [-6.88, 4.86, 9.53], [-8.33, 2.3, 9.68], [-9.64, 7.73, 10.01], [-6.77, 7.7, 10.02], [-11.06, 2.43, 10.02], [-9.76, 4.97, 10.14], [-5.64, 4.11, 10.45], [-9.63, 1.61, 10.54], [-9.61, 6.41, 11.09], [-6.79, 7.4, 11.7], [-11.0, 6.51, 12.11], [-8.21, 6.5, 12.09], [-5.93, 3.87, 12.19], [-9.7, 1.69, 12.26], [-6.89, 1.16, 12.57], [-5.61, 2.3, 12.84], [-5.61, 5.22, 13.22], [-8.42, 1.35, 13.39], [-8.42, 6.17, 13.77], [-9.7, 5.03, 14.04], [-6.89, 5.56, 14.35], [-8.74, 7.74, 14.42], [-11.01, 2.66, 14.52], [-8.2, 2.63, 14.55], [-9.59, 3.56, 14.96], [-6.78, 2.56, 15.54], [-6.78, 5.5, 16.08], [-8.42, 0.22, 16.11], [-6.89, 1.03, 16.35], [-8.2, 6.32, 16.64], [-9.58, 3.87, 16.66], [-6.78, 3.87, 16.66], [-11.01, 6.32, 16.68], [-9.7, 1.03, 16.96], [-5.61, 0.22, 17.21], [-9.59, 5.5, 17.24], [-9.59, 2.56, 17.78], [-6.78, 3.56, 18.36], [-11.01, 2.63, 18.77], [-8.2, 2.66, 18.79], [-5.93, 0.0, 18.89], [-9.7, 5.56, 18.97], [-6.89, 5.03, 19.27], [-5.61, 6.17, 19.54], [-5.61, 1.35, 19.93], [-8.42, 5.22, 20.09], [-8.42, 2.3, 20.48], [-9.7, 1.16, 20.75], [-6.89, 1.7, 21.03], [-8.76, 3.88, 21.14], [-11.0, 6.52, 21.23], [-8.2, 6.5, 21.25], [-9.58, 7.42, 21.65], [-6.77, 6.45, 22.23], [-6.76, 1.66, 22.74], [-8.4, 4.13, 22.82], [-6.89, 4.94, 23.1], [-8.2, 2.47, 23.31], [-9.6, 7.74, 23.34], [-6.79, 0.04, 23.32], [-11.1, 2.45, 23.69], [-9.64, 4.91, 23.76], [-5.61, 4.12, 23.96], [-9.53, 1.61, 23.9], [-9.56, 6.47, 24.54], [-6.76, 7.46, 25.01], [-11.04, 6.43, 25.42], [-8.3, 6.9, 25.62], [-5.97, 3.8, 25.61], [-9.68, 1.62, 25.63], [-6.9, 1.14, 26.0], [-5.63, 2.25, 26.21], [-8.5, 0.72, 26.51], [-0.04, 0.75, 7.24], [-2.97, 2.34, 7.86], [-4.02, 1.05, 7.38], [-1.34, 1.63, 7.71], [-3.43, 3.83, 7.51], [-5.53, 6.88, 7.73], [-2.66, 6.31, 8.09], [-3.93, 7.31, 8.34], [-1.16, 6.42, 8.85], [-1.21, 1.58, 9.53], [-2.96, 4.72, 8.83], [-1.27, 4.86, 9.53], [-2.72, 2.3, 9.68], [-4.03, 7.73, 10.01], [-1.15, 7.7, 10.02], [-5.45, 2.43, 10.02], [-4.15, 4.97, 10.14], [-0.03, 4.11, 10.45], [-4.01, 1.61, 10.54], [-4.0, 6.41, 11.09], [-1.17, 7.4, 11.7], [-5.39, 6.51, 12.11], [-2.6, 6.5, 12.09], [-0.32, 3.87, 12.19], [-4.08, 1.69, 12.26], [-1.28, 1.16, 12.57], [-0.0, 2.3, 12.84], [-0.0, 5.22, 13.22], [-2.81, 1.35, 13.39], [-2.81, 6.17, 13.77], [-4.08, 5.03, 14.04], [-1.28, 5.56, 14.35], [-3.12, 7.74, 14.42], [-5.4, 2.66, 14.52], [-2.59, 2.63, 14.55], [-3.97, 3.56, 14.96], [-1.17, 2.56, 15.54], [-1.17, 5.5, 16.08], [-2.81, 0.22, 16.11], [-1.28, 1.03, 16.35], [-2.59, 6.32, 16.64], [-3.97, 3.87, 16.66], [-1.16, 3.87, 16.66], [-5.4, 6.32, 16.68], [-4.08, 1.03, 16.96], [-0.0, 0.22, 17.21], [-3.97, 5.5, 17.24], [-3.97, 2.56, 17.78], [-1.17, 3.56, 18.36], [-5.4, 2.63, 18.77], [-2.59, 2.66, 18.79], [-0.32, 0.0, 18.89], [-4.08, 5.56, 18.97], [-1.28, 5.03, 19.27], [-0.0, 6.17, 19.54], [-0.0, 1.35, 19.93], [-2.81, 5.22, 20.09], [-2.81, 2.3, 20.48], [-4.08, 1.16, 20.75], [-1.27, 1.7, 21.04], [-3.12, 3.88, 21.14], [-5.39, 6.52, 21.22], [-2.57, 6.49, 21.24], [-3.96, 7.42, 21.64], [-1.15, 6.41, 22.24], [-1.17, 1.65, 22.77], [-2.79, 4.1, 22.83], [-1.27, 4.92, 23.15], [-2.6, 2.45, 23.33], [-4.0, 7.74, 23.32], [-1.16, 0.01, 23.29], [-5.4, 2.5, 23.33], [-4.06, 4.9, 23.71], [-0.0, 4.11, 24.08], [-4.01, 1.62, 23.85], [-4.02, 6.44, 24.49], [-1.17, 7.38, 24.96], [-5.45, 6.5, 25.39], [-2.72, 6.8, 25.55], [-0.34, 3.74, 25.75], [-4.16, 1.59, 25.59], [-1.38, 1.1, 25.86], [-0.07, 2.13, 26.24], [-2.96, 0.62, 26.34], [-11.27, 0.75, 7.24], [-14.2, 2.34, 7.86], [-15.24, 1.05, 7.38], [-12.57, 1.63, 7.71], [-14.65, 3.83, 7.51], [-16.76, 6.88, 7.73], [-13.89, 6.31, 8.09], [-15.16, 7.31, 8.34], [-12.39, 6.42, 8.85], [-12.43, 1.58, 9.53], [-14.18, 4.72, 8.83], [-12.49, 4.86, 9.53], [-13.95, 2.3, 9.68], [-15.26, 7.73, 10.01], [-12.38, 7.7, 10.02], [-16.67, 2.43, 10.02], [-15.37, 4.97, 10.14], [-11.26, 4.11, 10.45], [-15.24, 1.61, 10.54], [-15.22, 6.41, 11.09], [-12.4, 7.4, 11.7], [-16.62, 6.51, 12.11], [-13.82, 6.5, 12.09], [-11.54, 3.87, 12.19], [-15.31, 1.69, 12.26], [-12.5, 1.16, 12.57], [-11.23, 2.3, 12.84], [-11.23, 5.22, 13.22], [-14.04, 1.35, 13.39], [-14.04, 6.17, 13.77], [-15.31, 5.03, 14.04], [-12.5, 5.56, 14.35], [-14.35, 7.74, 14.42], [-16.62, 2.66, 14.52], [-13.82, 2.63, 14.55], [-15.2, 3.56, 14.96], [-12.39, 2.56, 15.54], [-12.39, 5.5, 16.08], [-14.04, 0.22, 16.11], [-12.5, 1.03, 16.35], [-13.82, 6.32, 16.64], [-15.2, 3.87, 16.66], [-12.39, 3.87, 16.66], [-16.62, 6.32, 16.68], [-15.31, 1.03, 16.96], [-11.23, 0.22, 17.21], [-15.2, 5.5, 17.24], [-15.2, 2.56, 17.78], [-12.39, 3.56, 18.36], [-16.62, 2.63, 18.77], [-13.82, 2.66, 18.79], [-11.54, 0.0, 18.89], [-15.31, 5.56, 18.97], [-12.5, 5.03, 19.27], [-11.23, 6.17, 19.54], [-11.23, 1.35, 19.93], [-14.04, 5.22, 20.09], [-14.04, 2.3, 20.48], [-15.31, 1.16, 20.75], [-12.47, 1.72, 21.09], [-14.34, 3.88, 21.15], [-16.61, 6.5, 21.23], [-13.81, 6.5, 21.24], [-15.21, 7.42, 21.66], [-12.39, 6.43, 22.23], [-12.43, 1.62, 22.81], [-14.05, 4.1, 22.85], [-12.51, 4.93, 23.12], [-13.84, 2.45, 23.36], [-15.21, 7.72, 23.35], [-12.38, 7.73, 23.35], [-16.65, 2.51, 23.38], [-15.27, 4.89, 23.8], [-11.23, 4.26, 24.06], [-15.27, 1.62, 23.87], [-15.25, 6.46, 24.58], [-12.41, 7.35, 25.04], [-16.71, 6.45, 25.44], [-13.95, 6.9, 25.67], [-11.57, 3.88, 25.74], [-15.38, 1.6, 25.6], [-12.46, 1.1, 25.9], [-11.28, 2.23, 25.61], [-14.1, 0.78, 26.41], [-11.98, 7.53, 47.85], [-8.52, 4.35, 48.76], [-13.49, 4.76, 47.24], [-15.33, 2.56, 46.9], [-14.65, 0.01, 46.39], [-11.35, 4.21, 45.48], [-10.94, 1.47, 44.88], [-13.21, 7.71, 44.25], [-12.59, 5.34, 43.49], [-9.17, 1.64, 42.71], [-14.28, 1.48, 42.13], [-10.99, 5.14, 41.49], [-10.35, 2.75, 40.72], [-12.51, 1.6, 39.93], [-12.05, 6.62, 39.36], [-8.71, 2.54, 38.74], [-13.73, 2.73, 37.96], [-15.91, 1.61, 37.18], [-9.8, 4.03, 36.6], [-12.12, 2.53, 35.96], [-11.48, 0.14, 35.19], [-8.03, 4.16, 34.4], [-13.18, 4.02, 33.83], [-15.46, 2.52, 33.21], [-14.84, 0.14, 32.44], [-11.42, 4.29, 31.51], [-10.7, 1.6, 30.97], [-13.03, 7.72, 30.58], [-12.39, 5.56, 29.25], [-8.87, 0.49, 28.94], [-14.1, 1.76, 28.79], [-10.85, 5.27, 27.16], [-0.75, 2.37, 47.85], [-14.13, 6.93, 48.76], [-2.27, 7.35, 47.24], [-4.1, 5.14, 46.9], [-3.42, 2.59, 46.39], [-0.12, 6.8, 45.48], [-16.56, 4.05, 44.88], [-1.98, 2.55, 44.25], [-1.37, 0.17, 43.49], [-14.78, 4.22, 42.71], [-3.06, 4.06, 42.13], [-16.6, 7.72, 41.49], [-15.96, 5.33, 40.72], [-1.29, 4.18, 39.93], [-0.82, 1.46, 39.36], [-14.33, 5.12, 38.74], [-2.5, 5.31, 37.96], [-4.69, 4.19, 37.18], [-15.42, 6.61, 36.6], [-0.89, 5.11, 35.96], [-0.26, 2.73, 35.19], [-13.65, 6.74, 34.4], [-1.95, 6.6, 33.83], [-4.23, 5.1, 33.21], [-3.55, 2.65, 32.39], [-0.3, 7.01, 31.65], [-16.47, 4.2, 31.14], [-2.19, 3.5, 30.45], [-1.79, 1.0, 30.34], [-14.69, 4.48, 28.9], [-0.46, 5.29, 27.18], [-16.73, 1.07, 28.57], [-6.36, 4.95, 47.85], [-2.91, 1.77, 48.76], [-7.88, 2.18, 47.24], [-9.71, 7.72, 46.9], [-9.04, 5.17, 46.39], [-5.73, 1.63, 45.48], [-5.33, 6.63, 44.88], [-7.59, 5.13, 44.25], [-6.98, 2.76, 43.49], [-3.55, 6.8, 42.71], [-8.67, 6.64, 42.13], [-5.37, 2.56, 41.49], [-4.74, 0.17, 40.72], [-6.9, 6.76, 39.93], [-6.43, 4.04, 39.36], [-3.1, 7.7, 38.74], [-8.11, 0.15, 37.96], [-10.3, 6.77, 37.18], [-4.19, 1.45, 36.6], [-6.51, 7.7, 35.96], [-5.87, 5.31, 35.19], [-2.42, 1.58, 34.4], [-7.57, 1.44, 33.83], [-9.85, 7.68, 33.21], [-9.17, 5.29, 32.35], [-5.76, 1.3, 31.79], [-6.15, 6.24, 31.46], [-8.0, 4.74, 30.11], [-7.28, 2.32, 29.91], [-3.69, 0.15, 28.72], [-5.95, 5.3, 27.06], [-5.09, 2.69, 28.63]], "relaxed_positions_A": [[-5.66, 0.75, 7.24], [-8.59, 2.34, 7.86], [-9.63, 1.05, 7.38], [-6.95, 1.63, 7.71], [-9.04, 3.83, 7.51], [-11.15, 6.88, 7.73], [-8.28, 6.31, 8.09], [-9.55, 7.31, 8.34], [-6.77, 6.42, 8.85], [-6.82, 1.58, 9.53], [-8.57, 4.72, 8.83], [-6.88, 4.86, 9.53], [-8.33, 2.3, 9.68], [-9.64, 7.73, 10.01], [-6.77, 7.7, 10.02], [-11.06, 2.43, 10.02], [-9.76, 4.97, 10.14], [-5.64, 4.11, 10.45], [-9.63, 1.61, 10.54], [-9.61, 6.41, 11.09], [-6.79, 7.4, 11.7], [-11.0, 6.51, 12.11], [-8.21, 6.5, 12.09], [-5.93, 3.87, 12.19], [-9.7, 1.69, 12.26], [-6.89, 1.16, 12.57], [-5.61, 2.3, 12.84], [-5.61, 5.22, 13.22], [-8.42, 1.35, 13.39], [-8.42, 6.17, 13.77], [-9.7, 5.03, 14.04], [-6.89, 5.56, 14.35], [-8.74, 7.74, 14.42], [-11.01, 2.66, 14.52], [-8.2, 2.63, 14.55], [-9.59, 3.56, 14.96], [-6.78, 2.56, 15.54], [-6.78, 5.5, 16.08], [-8.42, 0.22, 16.11], [-6.89, 1.03, 16.35], [-8.2, 6.32, 16.64], [-9.58, 3.87, 16.66], [-6.78, 3.87, 16.66], [-11.01, 6.32, 16.68], [-9.7, 1.03, 16.96], [-5.61, 0.22, 17.21], [-9.59, 5.5, 17.24], [-9.59, 2.56, 17.78], [-6.78, 3.56, 18.36], [-11.01, 2.63, 18.77], [-8.2, 2.66, 18.79], [-5.93, 0.0, 18.89], [-9.7, 5.56, 18.97], [-6.89, 5.03, 19.27], [-5.61, 6.17, 19.54], [-5.61, 1.35, 19.93], [-8.42, 5.22, 20.09], [-8.42, 2.3, 20.48], [-9.7, 1.16, 20.75], [-6.9, 1.7, 21.03], [-8.75, 3.88, 21.14], [-11.01, 6.52, 21.23], [-8.2, 6.5, 21.25], [-9.59, 7.42, 21.65], [-6.77, 6.45, 22.24], [-6.77, 1.66, 22.76], [-8.41, 4.13, 22.82], [-6.9, 4.94, 23.1], [-8.21, 2.48, 23.31], [-9.61, 7.75, 23.34], [-6.8, 0.04, 23.32], [-11.11, 2.47, 23.71], [-9.65, 4.92, 23.76], [-5.61, 4.12, 23.98], [-9.53, 1.61, 23.91], [-9.56, 6.48, 24.54], [-6.76, 7.47, 25.02], [-11.05, 6.41, 25.43], [-8.31, 6.91, 25.63], [-5.96, 3.81, 25.63], [-9.69, 1.61, 25.63], [-6.91, 1.15, 26.0], [-5.63, 2.26, 26.24], [-8.5, 0.73, 26.52], [-0.04, 0.75, 7.24], [-2.97, 2.34, 7.86], [-4.02, 1.05, 7.38], [-1.34, 1.63, 7.71], [-3.43, 3.83, 7.51], [-5.53, 6.88, 7.73], [-2.66, 6.31, 8.09], [-3.93, 7.31, 8.34], [-1.16, 6.42, 8.85], [-1.21, 1.58, 9.53], [-2.96, 4.72, 8.83], [-1.27, 4.86, 9.53], [-2.72, 2.3, 9.68], [-4.03, 7.73, 10.01], [-1.15, 7.7, 10.02], [-5.45, 2.43, 10.02], [-4.15, 4.97, 10.14], [-0.03, 4.11, 10.45], [-4.01, 1.61, 10.54], [-4.0, 6.41, 11.09], [-1.17, 7.4, 11.7], [-5.39, 6.51, 12.11], [-2.6, 6.5, 12.09], [-0.32, 3.87, 12.19], [-4.08, 1.69, 12.26], [-1.28, 1.16, 12.57], [-0.0, 2.3, 12.84], [-0.0, 5.22, 13.22], [-2.81, 1.35, 13.39], [-2.81, 6.17, 13.77], [-4.08, 5.03, 14.04], [-1.28, 5.56, 14.35], [-3.12, 7.74, 14.42], [-5.4, 2.66, 14.52], [-2.59, 2.63, 14.55], [-3.97, 3.56, 14.96], [-1.17, 2.56, 15.54], [-1.17, 5.5, 16.08], [-2.81, 0.22, 16.11], [-1.28, 1.03, 16.35], [-2.59, 6.32, 16.64], [-3.97, 3.87, 16.66], [-1.16, 3.87, 16.66], [-5.4, 6.32, 16.68], [-4.08, 1.03, 16.96], [-0.0, 0.22, 17.21], [-3.97, 5.5, 17.24], [-3.97, 2.56, 17.78], [-1.17, 3.56, 18.36], [-5.4, 2.63, 18.77], [-2.59, 2.66, 18.79], [-0.32, 0.0, 18.89], [-4.08, 5.56, 18.97], [-1.28, 5.03, 19.27], [-0.0, 6.17, 19.54], [-0.0, 1.35, 19.93], [-2.81, 5.22, 20.09], [-2.81, 2.3, 20.48], [-4.08, 1.16, 20.75], [-1.27, 1.7, 21.04], [-3.11, 3.88, 21.14], [-5.39, 6.52, 21.22], [-2.58, 6.49, 21.25], [-3.96, 7.42, 21.65], [-1.16, 6.41, 22.25], [-1.18, 1.65, 22.78], [-2.8, 4.1, 22.84], [-1.28, 4.92, 23.16], [-2.61, 2.45, 23.33], [-4.0, 7.74, 23.32], [-1.16, 0.01, 23.3], [-5.41, 2.5, 23.34], [-4.07, 4.9, 23.71], [-0.01, 4.11, 24.11], [-4.01, 1.62, 23.87], [-4.03, 6.44, 24.5], [-1.19, 7.38, 24.98], [-5.47, 6.5, 25.39], [-2.73, 6.79, 25.55], [-0.33, 3.72, 25.78], [-4.16, 1.57, 25.6], [-1.39, 1.09, 25.9], [-0.06, 2.11, 26.28], [-2.97, 0.6, 26.38], [-11.27, 0.75, 7.24], [-14.2, 2.34, 7.86], [-15.24, 1.05, 7.38], [-12.57, 1.63, 7.71], [-14.65, 3.83, 7.51], [-16.76, 6.88, 7.73], [-13.89, 6.31, 8.09], [-15.16, 7.31, 8.34], [-12.39, 6.42, 8.85], [-12.43, 1.58, 9.53], [-14.18, 4.72, 8.83], [-12.49, 4.86, 9.53], [-13.95, 2.3, 9.68], [-15.26, 7.73, 10.01], [-12.38, 7.7, 10.02], [-16.67, 2.43, 10.02], [-15.37, 4.97, 10.14], [-11.26, 4.11, 10.45], [-15.24, 1.61, 10.54], [-15.22, 6.41, 11.09], [-12.4, 7.4, 11.7], [-16.62, 6.51, 12.11], [-13.82, 6.5, 12.09], [-11.54, 3.87, 12.19], [-15.31, 1.69, 12.26], [-12.5, 1.16, 12.57], [-11.23, 2.3, 12.84], [-11.23, 5.22, 13.22], [-14.04, 1.35, 13.39], [-14.04, 6.17, 13.77], [-15.31, 5.03, 14.04], [-12.5, 5.56, 14.35], [-14.35, 7.74, 14.42], [-16.62, 2.66, 14.52], [-13.82, 2.63, 14.55], [-15.2, 3.56, 14.96], [-12.39, 2.56, 15.54], [-12.39, 5.5, 16.08], [-14.04, 0.22, 16.11], [-12.5, 1.03, 16.35], [-13.82, 6.32, 16.64], [-15.2, 3.87, 16.66], [-12.39, 3.87, 16.66], [-16.62, 6.32, 16.68], [-15.31, 1.03, 16.96], [-11.23, 0.22, 17.21], [-15.2, 5.5, 17.24], [-15.2, 2.56, 17.78], [-12.39, 3.56, 18.36], [-16.62, 2.63, 18.77], [-13.82, 2.66, 18.79], [-11.54, 0.0, 18.89], [-15.31, 5.56, 18.97], [-12.5, 5.03, 19.27], [-11.23, 6.17, 19.54], [-11.23, 1.35, 19.93], [-14.04, 5.22, 20.09], [-14.04, 2.3, 20.48], [-15.31, 1.16, 20.75], [-12.47, 1.72, 21.09], [-14.33, 3.88, 21.16], [-16.61, 6.5, 21.23], [-13.81, 6.5, 21.24], [-15.21, 7.41, 21.67], [-12.4, 6.43, 22.24], [-12.44, 1.63, 22.83], [-14.06, 4.1, 22.86], [-12.52, 4.93, 23.14], [-13.85, 2.45, 23.36], [-15.22, 7.72, 23.35], [-12.38, 7.73, 23.36], [-16.66, 2.51, 23.39], [-15.28, 4.89, 23.81], [-11.24, 4.3, 24.11], [-15.27, 1.62, 23.88], [-15.26, 6.46, 24.6], [-12.42, 7.35, 25.05], [-16.73, 6.43, 25.44], [-13.96, 6.9, 25.67], [-11.56, 3.88, 25.8], [-15.38, 1.58, 25.6], [-12.47, 1.1, 25.92], [-11.28, 2.22, 25.62], [-14.11, 0.78, 26.45], [-11.98, 7.61, 47.89], [-8.53, 4.43, 48.8], [-13.5, 4.84, 47.28], [-15.33, 2.64, 46.94], [-14.66, 0.09, 46.43], [-11.35, 4.29, 45.52], [-10.95, 1.55, 44.92], [-13.21, 7.79, 44.29], [-12.6, 5.42, 43.53], [-9.17, 1.72, 42.75], [-14.29, 1.56, 42.16], [-10.99, 5.22, 41.53], [-10.36, 2.83, 40.76], [-12.52, 1.68, 39.96], [-12.05, 6.7, 39.4], [-8.72, 2.62, 38.78], [-13.73, 2.81, 38.0], [-15.92, 1.69, 37.22], [-9.81, 4.11, 36.63], [-12.13, 2.61, 36.0], [-11.49, 0.23, 35.23], [-8.04, 4.24, 34.43], [-13.19, 4.1, 33.87], [-15.47, 2.6, 33.25], [-14.83, 0.21, 32.47], [-11.41, 4.39, 31.56], [-10.69, 1.7, 31.07], [-13.01, 7.79, 30.61], [-12.42, 5.63, 29.24], [-8.91, 0.57, 28.95], [-14.09, 1.82, 28.8], [-10.85, 5.28, 27.21], [-0.75, 2.45, 47.89], [-14.14, 7.01, 48.8], [-2.27, 7.43, 47.28], [-4.11, 5.22, 46.94], [-3.43, 2.67, 46.43], [-0.13, 6.88, 45.52], [-16.56, 4.13, 44.92], [-1.99, 2.63, 44.29], [-1.37, 0.25, 43.53], [-14.79, 4.3, 42.75], [-3.06, 4.14, 42.16], [-16.61, 7.8, 41.53], [-15.97, 5.41, 40.76], [-1.29, 4.26, 39.96], [-0.82, 1.54, 39.4], [-14.33, 5.2, 38.78], [-2.51, 5.39, 38.0], [-4.69, 4.27, 37.22], [-15.42, 6.69, 36.63], [-0.9, 5.19, 36.0], [-0.26, 2.81, 35.23], [-13.65, 6.82, 34.43], [-1.96, 6.68, 33.87], [-4.24, 5.18, 33.25], [-3.53, 2.77, 32.42], [-0.26, 7.04, 31.7], [-16.49, 4.24, 31.17], [-2.14, 3.39, 30.4], [-1.72, 0.92, 30.25], [-14.71, 4.58, 28.89], [-0.53, 5.28, 27.2], [-16.65, 0.91, 28.55], [-6.37, 5.03, 47.89], [-2.91, 1.85, 48.8], [-7.88, 2.26, 47.28], [-9.72, 7.8, 46.94], [-9.04, 5.25, 46.43], [-5.74, 1.71, 45.52], [-5.33, 6.71, 44.92], [-7.6, 5.21, 44.29], [-6.99, 2.84, 43.53], [-3.56, 6.88, 42.75], [-8.68, 6.72, 42.16], [-5.38, 2.64, 41.53], [-4.74, 0.25, 40.76], [-6.91, 6.84, 39.96], [-6.44, 4.12, 39.4], [-3.1, 7.78, 38.78], [-8.12, 0.23, 38.0], [-10.31, 6.85, 37.22], [-4.2, 1.53, 36.63], [-6.51, 7.78, 36.0], [-5.88, 5.39, 35.23], [-2.43, 1.66, 34.43], [-7.57, 1.52, 33.87], [-9.85, 7.76, 33.25], [-9.14, 5.38, 32.37], [-5.76, 1.4, 31.83], [-6.13, 6.34, 31.5], [-7.96, 4.82, 30.16], [-7.27, 2.37, 29.96], [-3.69, 0.1, 28.75], [-5.97, 5.31, 27.11], [-5.11, 2.71, 28.64]], "largest_force_eV_per_A": 0.027}, "notes_on_the_results": {"warnings": ["Alone, the slab of Si₃N₄ has states deep in its gap, as a face that isn't fully reconstructed does. Its bare levels, the dipole and the work may therefore be far from a real surface's, and so may the line-up where the crystals hardly bond.", "The joined cell has rearranged, moving an atom of Sn in Cu₂CdSnTe₄ by 3.3 Å, and another search could end elsewhere.", "The crystals have begun to react or mix, and the values include that. These atoms have lost at least half of their shortest bonds to their own crystal, and are bonded to the other: 1 Te of Cu₂CdSnTe₄ (from Sn to N), 2 Sn of Cu₂CdSnTe₄ (from Te to N) and 1 Te of Cu₂CdSnTe₄ (from Sn to Si)."]}, "run_times": ["structure search with the learned potential PET-MAD and D3 (348 atoms): 2,492 s on 16 vCPUs (AMD EPYC).", "r²SCAN+rVV10 potentials and edges of a bulk crystal in our DFT code, 2 runs (8 to 28 atoms): 8 s each on 16 vCPUs (AMD EPYC).", "HSE06 band edges of a bulk crystal in our DFT code, 2 runs (8 to 28 atoms): 12 to 22 s each on 16 vCPUs (AMD EPYC, Intel Xeon).", "r²SCAN+rVV10 relaxation of a slab in our DFT code, 9 runs (96 to 348 atoms): 144 to 5,646 s each on 16 vCPUs (AMD EPYC).", "r²SCAN+rVV10 single point of a slab in our DFT code, 3 runs (348 atoms): 644 to 1,197 s each on 60 vCPUs (Intel Xeon).", "r²SCAN+rVV10 single point of a slab in our DFT code, 4 runs (96 to 252 atoms): 141 to 299 s each on 16 vCPUs (AMD EPYC, Intel Xeon)."]}